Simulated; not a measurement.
{"material": "R-3c LaCuO₃(01-12) on C2/m As₂Te₃(001)", "family": "metals on semiconductors and insulators", "design": {"substrate": "As2Te3", "film": "LaCuO3", "fit": 1}, "method": "One abrupt interface between two stoichiometric slabs in vacuum, at 0 K, with the film strained to the substrate. Indices are on the axes of each space group's standard setting. Each crystal was relaxed beforehand in r²SCAN+rVV10 in VASP. The learned potential PET-MAD ranked its faces and endings, and with D3 chose the arrangement, and but for magnetic metals and some other magnets set the film's thinning and inner displacements and each slab's far face, which DFT holds as they are. r²SCAN+rVV10 in our DFT code (PAW, 480 eV, dipole correction) relaxed up to 6 Å on each side of the interface, and the same atoms of each slab alone, for up to three pairs of endings. The values are those of the pair with the highest work of separation less the cost of its two cuts, which is the potential's less what the bare slabs gain in DFT. Band edges are those of the unstrained bulk crystals in HSE06, plus any spin–orbit shift from r²SCAN in VASP, lined up by the atoms' potentials in each slab's middle, and followed to the interface along any field there.", "check_against_measurements": {"summary": "The barriers were compared with published measurements on 249 pairs, whatever face was measured and with a pair's two barriers related by its measured gap, and were 0.45 eV off for electrons and 0.53 for holes (root mean square), with the largest misses on wide gaps. Their differences between two substrates under one metal beat predicting none, though for electrons only narrowly without the gaps of over 5 eV, but those between two metals on one substrate didn't: they were 0.44 eV off against 0.38, though 70% of those measured at 0.2 eV or more had the right sign. The works were compared with those of 62 pairs, mostly from liquid drops on ceramics or glass and then raised by 28% (the median by which the solid metals' calculated surface energies exceed their liquids' measured surface tensions), and were 0.76 J/m² too high on average, most of all on nitrides, SiC and diamond, and their differences were worse than predicting none (1.04 against 0.54 J/m²). The dipole is unchecked. Where two metals' barriers were calculated to differ by 0.65 eV or more, the measured difference was typically a third of that, so a ranking of metals is the calculation's, and may not hold in real contacts. The 25 electron barriers that were calculated at 0.6 eV or less, with 1.5 eV or more for holes, were 0.5 eV too low on average. About a fifth of the library was added after this comparison: most of its magnets, ordered alloys and semimetals, every crystal of over 24 atoms, and those with Pr, Nd or a noble gas. Eleven electron barriers with those metals, seven of them Cr's, were then 0.77 eV off, or 0.43 without Cr on BN, which was 2.2 eV too low. Three more were stopped unfinished.", "properties": {"electron barrier": {"bar": "missed, with an error in a change of substrate of 0.63 eV, against a bar of 0.40 and 1.31 for predicting no change", "least_change_taken_as_resolved": "0.65 eV"}, "hole barrier": {"bar": "missed, with an error in a change of substrate of 0.80 eV, against a bar of 0.40 and 1.71 for predicting no change", "least_change_taken_as_resolved": "0.8 eV"}}, "failed": {"a barrier's change between two metals on one substrate": "an error of 0.44 eV, against a bar of 0.40 and 0.38 for predicting no change", "work of separation": "an error in a change of 1.04 J/m², against a bar of 0.45 and 0.54 for predicting no change"}}, "known_limit": "Against measurements of liquid metals on crystals with a gap, this method's works of separation did worse than predicting no change. They are those of ideal, clean faces, and can be many times the measured ones, above all on diamond, SiC and nitrides. Our DFT code often warns that a k-mesh, which is shifted off Γ, lacks the crystal's symmetry. For 107 bulk crystals with that warning, the HSE06 gaps were within 0.1 eV of VASP's. Its effect on the slabs is untested.", "warnings": ["Spin–orbit coupling may close or invert As₂Te₃'s gap, which these edges don't allow for, so they may be out by a few tenths of an eV.", "Nothing tests how far the two crystals would react in time, or whether this interface could be grown. Other faces, endings or oxygen contents can give very different values."], "caution": "Some of these results are doubtful; see the notes after them.", "substrate": {"formula": "As2Te3", "space_group": "C2/m", "lattice_lengths_A": [14.653, 4.022, 10.022], "face": "(001)", "cells_in_the_ending": 1, "outer_planes_before_relaxing": "As, Te at 1.0 Å, Te at 1.5 Å, As at 3.0 Å", "on_the_relaxed_bare_face": "each element's outermost atom lies at a depth of 0.0 Å for As and 0.8 Å for Te", "hse06_gap_eV": 0.67, "r2scan_rvv10_gap_without_spin_orbit_coupling_eV": 0.57, "spin_orbit_coupling_included": true, "bare_ionisation_energy_eV": 4.89, "bare_electron_affinity_eV": 4.23}, "film": {"formula": "LaCuO3", "space_group": "R-3c", "lattice_lengths_A": [5.47, 5.47, 13.144], "face": "(01-12)", "cells_in_the_ending": 1, "outer_planes_before_relaxing": "Cu₂O₂, O₂ at 0.4 Å, La₂O₂ at 2.1 Å", "on_the_relaxed_bare_face": "each element's outermost atom lies at a depth of 0.0 Å for Cu, 0.2 Å for O and 1.8 Å for La", "note": "The lattice lengths are the unstrained crystal's, and the bare levels the strained film's.", "bare_work_function_eV": 6.35}, "fit": "3 cells of LaCuO₃(01-12) on 3 of As₂Te₃(001), with [20-2-1] along [1-10], in 88.4 Å² and 180 atoms; the film is strained by +2.1% and −2.4% in the plane and +0.3% along its normal", "values": {"electron_barrier_eV": 0.55, "hole_barrier_eV": 0.11, "work_of_separation_J_per_m2": 1.89, "shortest_distance_across_A": 1.73, "interface_dipole_eV": 1.57}, "standard_errors": {}, "definitions": {"electron_barrier_eV": "The substrate's conduction edge less the Fermi level.", "hole_barrier_eV": "The Fermi level less the substrate's valence edge.", "work_of_separation_J_per_m2": "The energy to part the interface into two relaxed slabs, with the film still strained.", "shortest_distance_across_A": "The shortest distance between an atom of the substrate and one of the film.", "interface_dipole_eV": "How far joining raises the film's levels against the substrate's, from where a common vacuum level puts them."}, "search": ["the learned potential PET-MAD, with D3's dispersion, relaxed 32 placings of 2 pairs of endings, and has a work of separation of 1.92 J/m² for this one", "As₂Te₃ ends, before relaxing and in one cell of its face, in As, Te at 1.0 Å, Te at 1.5 Å, As at 3.0 Å", "LaCuO₃ ends, before relaxing and in one cell of its face, in Cu₂O₂, O₂ at 0.4 Å, La₂O₂ at 2.1 Å"], "other_endings": ["in the same DFT with LaCuO₃ ending in La₂O₂, Cu₂O₂ at 1.8 Å, O₂ at 2.1 Å, which ranks 1.18 J/m² behind: electron barrier 0.56 eV, hole barrier 0.11 eV, dipole −1.46 eV and work of separation 0.72 J/m², with a bare work function of 3.32 eV for LaCuO₃ and O–As nearest across (its joined cell's furthest atom, of O, moved 1.27 Å; less sure, for a rearranged joined cell and the start of a reaction or of mixing)"], "bonding": "shortest distance across 1.73 Å (O–As, the film's atom first); contacts within 1.17 times their covalent radii and 0.7 Å of both atoms' shortest: O–As 9.1 per nm² at 1.73–1.85 Å, Cu–Te 3.4 per nm² at 2.73–2.85 Å", "structure": {"cell_A": [[2.011, 7.327, 0.0], [-12.065, 0.0, 0.0], [0.0, 0.0, 53.76]], "symbols": "As Te Te As Te Te As Te Te As As Te Te As Te Te As Te Te As As Te Te As Te Te As Te Te As As Te Te As Te Te As Te Te As As Te Te As Te Te As Te Te As As Te Te As Te Te As Te Te As As Te Te As Te Te As Te Te As As Te Te As Te Te As Te Te As As Te Te As Te Te As Te Te As La La O O O O Cu Cu O O La La O O O O Cu Cu O O La La O O O O Cu Cu O O La La O O O O Cu Cu O O La La O O O O Cu Cu O O La La O O O O Cu Cu O O La La O O O O Cu Cu O O La La O O O O Cu Cu O O La La O O O O Cu Cu O O", "substrate_atoms": 90, "positions_from_the_learned_potential_A": [[-6.02, 6.98, 6.65], [-8.04, 2.1, 7.5], [-8.03, 5.91, 8.09], [-6.04, 1.3, 9.47], [-6.03, 3.81, 10.56], [-8.04, 0.3, 11.22], [-8.04, 2.82, 12.32], [-8.04, 5.44, 13.78], [-6.03, 1.92, 14.25], [-6.03, 4.35, 15.27], [-8.04, 0.54, 16.53], [-8.04, 2.98, 17.56], [-8.04, 6.78, 18.03], [-6.03, 2.07, 19.49], [-6.03, 4.61, 20.57], [-8.04, 1.1, 21.22], [-8.04, 3.63, 22.31], [-8.04, 6.25, 23.77], [-6.03, 2.73, 24.24], [-6.03, 5.16, 25.26], [-8.04, 1.35, 26.52], [-8.04, 3.79, 27.54], [-6.03, 0.26, 28.02], [-6.03, 2.88, 29.48], [-6.06, 5.34, 30.45], [-8.04, 1.82, 31.01], [-8.13, 4.38, 32.34], [-7.88, 7.07, 33.36], [-5.99, 2.96, 33.86], [-6.9, 4.74, 35.73], [-2.0, 6.98, 6.65], [-4.02, 2.1, 7.5], [-4.01, 5.91, 8.09], [-2.01, 1.3, 9.47], [-2.01, 3.81, 10.56], [-4.02, 0.3, 11.22], [-4.02, 2.82, 12.32], [-4.02, 5.44, 13.78], [-2.01, 1.92, 14.25], [-2.01, 4.35, 15.27], [-4.02, 0.54, 16.53], [-4.02, 2.98, 17.56], [-4.02, 6.78, 18.03], [-2.01, 2.07, 19.49], [-2.01, 4.61, 20.57], [-4.02, 1.1, 21.22], [-4.02, 3.63, 22.31], [-4.02, 6.25, 23.77], [-2.01, 2.73, 24.24], [-2.01, 5.16, 25.26], [-4.02, 1.35, 26.52], [-4.02, 3.79, 27.54], [-2.01, 0.26, 28.02], [-2.01, 2.88, 29.48], [-2.01, 5.38, 30.6], [-3.99, 1.82, 31.16], [-4.05, 4.37, 32.45], [-5.18, 6.75, 33.82], [-2.08, 3.65, 34.31], [-4.61, 0.21, 35.82], [-10.04, 6.98, 6.65], [0.0, 2.1, 7.5], [0.01, 5.91, 8.09], [-10.06, 1.3, 9.47], [-10.05, 3.81, 10.56], [-0.0, 0.3, 11.22], [-0.0, 2.82, 12.32], [-0.0, 5.44, 13.78], [-10.05, 1.92, 14.25], [-10.05, 4.35, 15.27], [-0.0, 0.54, 16.53], [-0.0, 2.98, 17.56], [0.0, 6.78, 18.03], [-10.05, 2.07, 19.49], [-10.05, 4.61, 20.57], [-0.0, 1.1, 21.22], [-0.0, 3.63, 22.31], [-0.0, 6.25, 23.77], [-10.05, 2.73, 24.24], [-10.05, 5.16, 25.26], [-0.0, 1.35, 26.52], [-0.0, 3.79, 27.54], [-10.05, 0.26, 28.02], [-10.05, 2.88, 29.48], [-10.04, 5.38, 30.52], [-0.01, 1.79, 31.1], [-0.05, 4.18, 32.64], [0.82, 6.87, 33.59], [-9.97, 3.27, 34.28], [1.46, 6.62, 36.04], [-6.96, 5.37, 46.68], [-3.42, 4.38, 46.68], [-5.92, 3.29, 47.11], [-4.63, 6.38, 47.1], [-6.09, 1.14, 45.24], [-8.56, 0.13, 45.18], [-5.73, 3.0, 45.0], [-4.74, 6.71, 45.0], [-5.39, 4.91, 44.83], [-2.93, 5.93, 44.86], [-3.4, 4.23, 42.95], [-7.1, 5.48, 42.96], [-4.88, 6.94, 43.05], [-10.33, 0.31, 43.05], [-5.11, 4.79, 41.3], [-2.88, 6.23, 41.33], [-4.76, 6.68, 41.09], [-5.8, 3.01, 41.1], [-6.48, 1.25, 40.93], [-6.65, 7.1, 40.93], [-7.09, 5.48, 39.2], [-3.41, 4.25, 39.23], [-6.02, 3.22, 39.18], [-4.52, 6.43, 39.15], [-5.83, 0.97, 36.99], [-8.58, 0.03, 37.57], [-1.29, 5.37, 37.14], [-4.89, 6.66, 37.04], [-5.59, 4.89, 36.97], [-3.11, 5.96, 36.51], [0.42, 2.93, 46.68], [-8.11, 1.94, 46.68], [-10.61, 0.85, 47.11], [-9.32, 3.94, 47.1], [-8.77, 6.02, 45.24], [0.83, 5.01, 45.18], [-10.43, 0.56, 45.0], [-9.44, 4.27, 45.0], [-10.08, 2.47, 44.83], [-7.62, 3.49, 44.86], [-8.09, 1.78, 42.95], [0.28, 3.04, 42.96], [-9.57, 4.5, 43.05], [-0.95, 5.2, 43.05], [-9.76, 2.33, 41.15], [-7.59, 3.81, 41.29], [-9.46, 4.25, 41.08], [-10.47, 0.54, 41.12], [-9.17, 6.12, 41.07], [0.71, 4.64, 40.94], [0.22, 2.88, 39.2], [-8.24, 1.86, 39.16], [-10.75, 0.53, 39.2], [-9.31, 4.33, 39.03], [-9.0, 6.13, 36.55], [0.7, 5.44, 37.04], [-5.68, 2.9, 37.22], [-9.55, 4.09, 37.04], [-10.11, 2.39, 37.55], [-7.56, 3.48, 36.84], [-4.27, 0.49, 46.68], [1.27, 6.83, 46.68], [-1.22, 5.74, 47.11], [-1.95, 1.5, 47.1], [-1.4, 3.58, 45.24], [-3.87, 2.57, 45.18], [-1.04, 5.45, 45.0], [-2.06, 1.82, 45.0], [-2.71, 0.02, 44.83], [-0.25, 1.05, 44.86], [1.3, 6.67, 42.95], [-4.41, 0.6, 42.96], [-2.19, 2.06, 43.05], [-5.64, 2.76, 43.05], [-0.42, 7.21, 41.35], [-0.19, 1.33, 41.32], [-2.09, 1.78, 41.13], [-1.09, 5.44, 41.12], [-1.77, 3.68, 40.94], [-3.98, 2.24, 40.97], [-4.44, 0.59, 39.24], [1.2, 6.62, 39.36], [-1.25, 5.78, 39.17], [-1.92, 1.42, 39.23], [-1.46, 3.54, 37.64], [-3.9, 2.58, 37.63], [-10.38, 0.61, 37.16], [-2.22, 1.88, 37.17], [-3.14, 0.16, 36.85], [-0.49, 0.81, 36.86]], "relaxed_positions_A": [[-6.02, 6.98, 6.65], [-8.04, 2.1, 7.5], [-8.03, 5.91, 8.09], [-6.04, 1.3, 9.47], [-6.03, 3.81, 10.56], [-8.04, 0.3, 11.22], [-8.04, 2.82, 12.32], [-8.04, 5.44, 13.78], [-6.03, 1.92, 14.25], [-6.03, 4.35, 15.27], [-8.04, 0.54, 16.53], [-8.04, 2.98, 17.56], [-8.04, 6.78, 18.03], [-6.03, 2.07, 19.49], [-6.03, 4.61, 20.57], [-8.04, 1.1, 21.22], [-8.04, 3.63, 22.31], [-8.04, 6.25, 23.77], [-6.03, 2.73, 24.24], [-6.03, 5.16, 25.26], [-8.04, 1.35, 26.52], [-8.04, 3.79, 27.54], [-6.03, 0.26, 28.02], [-6.03, 2.88, 29.48], [-5.92, 5.4, 30.52], [-8.05, 2.04, 31.23], [-7.94, 4.55, 32.07], [-7.97, 8.1, 34.5], [-5.82, 2.86, 34.0], [-7.01, 4.58, 35.67], [-2.0, 6.98, 6.65], [-4.02, 2.1, 7.5], [-4.01, 5.91, 8.09], [-2.01, 1.3, 9.47], [-2.01, 3.81, 10.56], [-4.02, 0.3, 11.22], [-4.02, 2.82, 12.32], [-4.02, 5.44, 13.78], [-2.01, 1.92, 14.25], [-2.01, 4.35, 15.27], [-4.02, 0.54, 16.53], [-4.02, 2.98, 17.56], [-4.02, 6.78, 18.03], [-2.01, 2.07, 19.49], [-2.01, 4.61, 20.57], [-4.02, 1.1, 21.22], [-4.02, 3.63, 22.31], [-4.02, 6.25, 23.77], [-2.01, 2.73, 24.24], [-2.01, 5.16, 25.26], [-4.02, 1.35, 26.52], [-4.02, 3.79, 27.54], [-2.01, 0.26, 28.02], [-2.01, 2.88, 29.48], [-1.87, 5.33, 30.71], [-3.95, 1.81, 31.18], [-3.82, 4.08, 32.6], [-5.47, 7.06, 34.35], [-1.94, 3.49, 34.38], [-4.68, 0.17, 35.86], [-10.04, 6.98, 6.65], [0.0, 2.1, 7.5], [0.01, 5.91, 8.09], [-10.06, 1.3, 9.47], [-10.05, 3.81, 10.56], [-0.0, 0.3, 11.22], [0.0, 2.82, 12.32], [0.0, 5.44, 13.78], [-10.05, 1.92, 14.25], [-10.05, 4.35, 15.27], [0.0, 0.54, 16.53], [0.0, 2.98, 17.56], [0.0, 6.78, 18.03], [-10.05, 2.07, 19.49], [-10.05, 4.61, 20.57], [0.0, 1.1, 21.22], [0.0, 3.63, 22.31], [0.0, 6.25, 23.77], [-10.05, 2.73, 24.24], [-10.05, 5.16, 25.26], [0.0, 1.35, 26.52], [0.0, 3.79, 27.54], [-10.05, 0.26, 28.02], [-10.05, 2.88, 29.48], [-10.01, 5.39, 30.52], [-0.0, 1.77, 31.11], [-0.1, 4.11, 32.54], [0.76, 6.84, 33.72], [-9.99, 3.51, 34.46], [1.33, 6.56, 36.15], [-7.0, 5.35, 46.74], [-3.46, 4.36, 46.74], [-5.96, 3.28, 47.17], [-4.67, 6.37, 47.16], [-6.13, 1.12, 45.3], [-8.6, 0.11, 45.25], [-5.78, 2.99, 45.06], [-4.79, 6.69, 45.06], [-5.43, 4.89, 44.89], [-2.97, 5.91, 44.92], [-3.44, 4.21, 43.02], [-7.14, 5.46, 43.03], [-4.92, 6.92, 43.11], [-10.37, 0.3, 43.11], [-5.16, 4.78, 41.35], [-2.94, 6.21, 41.38], [-4.8, 6.65, 41.13], [-5.85, 2.99, 41.14], [-6.51, 1.21, 40.95], [-6.69, 7.08, 40.98], [-7.14, 5.47, 39.25], [-3.44, 4.2, 39.28], [-6.07, 3.19, 39.22], [-4.56, 6.36, 39.11], [-5.83, 0.94, 37.09], [-8.63, -0.02, 37.65], [-1.38, 5.35, 37.17], [-4.97, 6.6, 37.12], [-5.72, 4.8, 36.94], [-3.19, 5.91, 36.51], [0.37, 2.91, 46.74], [-8.16, 1.92, 46.74], [-10.65, 0.83, 47.17], [-9.36, 3.92, 47.16], [-8.81, 6.0, 45.3], [0.78, 4.99, 45.25], [-10.47, 0.54, 45.06], [-9.48, 4.25, 45.06], [-10.12, 2.45, 44.89], [-7.67, 3.47, 44.92], [-8.13, 1.76, 43.02], [0.23, 3.02, 43.03], [-9.61, 4.48, 43.11], [-0.99, 5.18, 43.11], [-9.79, 2.3, 41.17], [-7.65, 3.78, 41.35], [-9.5, 4.22, 41.13], [-10.51, 0.52, 41.14], [-9.2, 6.09, 41.12], [0.67, 4.59, 40.97], [0.15, 2.84, 39.23], [-8.26, 1.86, 39.19], [-10.81, 0.48, 39.17], [-9.31, 4.33, 39.05], [-9.14, 6.0, 36.64], [0.55, 5.38, 37.15], [-5.71, 2.85, 37.21], [-9.61, 4.06, 37.12], [-10.16, 2.39, 37.61], [-7.58, 3.25, 36.76], [-4.32, 0.47, 46.74], [1.23, 6.81, 46.74], [-1.27, 5.72, 47.17], [-1.99, 1.48, 47.16], [-1.44, 3.56, 45.3], [-3.91, 2.55, 45.25], [-1.09, 5.43, 45.06], [-2.11, 1.81, 45.06], [-2.75, 0.0, 44.89], [-0.29, 1.03, 44.92], [1.25, 6.65, 43.02], [-4.46, 0.58, 43.03], [-2.24, 2.04, 43.11], [-5.68, 2.74, 43.11], [-0.47, 7.19, 41.41], [-0.23, 1.31, 41.36], [-2.13, 1.76, 41.19], [-1.14, 5.42, 41.17], [-1.8, 3.65, 41.0], [-4.02, 2.23, 41.02], [-4.48, 0.56, 39.3], [1.15, 6.59, 39.42], [-1.31, 5.74, 39.24], [-1.98, 1.42, 39.3], [-1.52, 3.52, 37.64], [-3.94, 2.55, 37.67], [-10.42, 0.57, 37.21], [-2.28, 1.84, 37.2], [-3.21, 0.11, 36.9], [-0.59, 0.76, 36.98]], "largest_force_eV_per_A": 0.048}, "notes_on_the_results": {"warnings": ["The joined cell has rearranged, moving an atom of As in As₂Te₃ by 1.8 Å, and another search could end elsewhere.", "The crystals have begun to react or mix, and the values include that. These atoms have lost at least half of their shortest bonds to their own crystal, and are bonded to the other: 1 Te of As₂Te₃ (from As to Cu) and 2 As of As₂Te₃ (from Te to O)."]}, "run_times": ["structure search with the learned potential PET-MAD and D3 (180 atoms): 565 s on 16 vCPUs (AMD EPYC).", "r²SCAN+rVV10 potentials and edges of a bulk crystal in our DFT code (10 atoms): 6 s on 16 vCPUs (AMD EPYC).", "HSE06 band edges of a bulk crystal in our DFT code (10 atoms): 19 s on 16 vCPUs (AMD EPYC).", "r²SCAN+rVV10 relaxation of a slab in our DFT code, 5 runs (90 to 180 atoms): 86 to 790 s each on 16 vCPUs (AMD EPYC, Intel Xeon).", "r²SCAN+rVV10 single point of a slab in our DFT code, 2 runs (180 atoms): 406 to 461 s each on 60 vCPUs (Intel Xeon).", "r²SCAN+rVV10 single point of a slab in our DFT code, 3 runs (90 atoms): 88 to 133 s each on 16 vCPUs (AMD EPYC)."]}